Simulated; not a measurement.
{"series": "Adsorption of compounds of Co on Si(100)-(2×1), with one H on each dimer atom", "what_changes": "the ligands", "about": "These values are gathered from the members' own records, and the series may have further members that aren't given here. A pair of members is compared in the methods that have both. The methods disagree on it if two put it in opposite orders, each by more than any stated margin, and it's otherwise too close to tell if one is within that margin. Signs are counted likewise. A percentage is null where the mean size is within the margin. Agreement between methods doesn't show that they're right.", "quantities": [{"quantity": "adsorption energy, in eV", "methods_and_checks": ["Plane-wave PAW DFT, with one adsorbate in a periodic slab's cell. A learned potential proposed the poses, r²SCAN+rVV10 relaxed the best, and the other functionals took its lowest structure, which they relaxed again on metals and left as it was elsewhere, so another form may be lower in them. Each value is for the lowest structure found in which the adsorbate stays whole, counted from the clean slab and the free adsorbate, and is negative for binding. A member that reacted in every start, or in effect in its lowest structure, is missing. Reactions weren't searched for and no barrier was calculated, so a member with no remark on a lower product may be only metastable too. Members can also differ in their cell, as each one's coverage shows, and unlike surfaces in their slab's thickness and in how fully they're ended."], "members": [{"member": "Co(CO)3(NO)", "note": "0.8 per nm²; no bond to the surface; the search also met a lower product of a reaction, at -0.54 eV in r²SCAN+rVV10; its class is unchecked against measurements", "r²SCAN+rVV10": -0.32, "rev-vdW-DF2": -0.28, "RPBE-D3": -0.28, "HSE06-D3": -0.4, "ωB97M-V": -0.38}, {"member": "CoCp(CO)2", "note": "0.8 per nm²; no bond to the surface; its class is unchecked against measurements", "r²SCAN+rVV10": -0.43, "rev-vdW-DF2": -0.39, "RPBE-D3": -0.38, "HSE06-D3": -0.5, "ωB97M-V": -0.5}, {"member": "CoCp2", "note": "0.8 per nm²; no bond to the surface; its class is unchecked against measurements; its own record has a doubt", "r²SCAN+rVV10": -0.51, "rev-vdW-DF2": -0.55, "RPBE-D3": -0.51, "HSE06-D3": -0.59}], "agreement": {"margin": 0.05, "all methods": {"on_each_member's_sign": {"agree": 3, "disagree": 0}, "on_each_pair's_order": {"agree": 3, "disagree": 0}}, "rev-vdW-DF2 against r²SCAN+rVV10": {"on_each_member's_sign": {"agree": 3, "disagree": 0}, "on_each_pair's_order": {"agree": 3, "disagree": 0}, "mean_difference": 0.0133, "mean_absolute_difference_as_percent_of_the_mean_size": 9.5, "mean_absolute_difference_in_changes_between_members_as_percent_of_their_mean_size": 42.1}, "RPBE-D3 against r²SCAN+rVV10": {"on_each_member's_sign": {"agree": 3, "disagree": 0}, "on_each_pair's_order": {"agree": 3, "disagree": 0}, "mean_difference": 0.03, "mean_absolute_difference_as_percent_of_the_mean_size": 7.1, "mean_absolute_difference_in_changes_between_members_as_percent_of_their_mean_size": 26.3}, "HSE06-D3 against r²SCAN+rVV10": {"on_each_member's_sign": {"agree": 3, "disagree": 0}, "on_each_pair's_order": {"agree": 3, "disagree": 0}, "mean_difference": -0.0767, "mean_absolute_difference_as_percent_of_the_mean_size": 18.3, "mean_absolute_difference_in_changes_between_members_as_percent_of_their_mean_size": 5.3}, "ωB97M-V against r²SCAN+rVV10": {"on_each_member's_sign": {"agree": 2, "disagree": 0}, "on_each_pair's_order": {"agree": 1, "disagree": 0}, "mean_difference": -0.065, "mean_absolute_difference_as_percent_of_the_mean_size": 17.3, "mean_absolute_difference_in_changes_between_members_as_percent_of_their_mean_size": 9.1}}}]}